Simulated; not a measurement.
{"formula": "KTaSiS5", "space_group": "P-1", "property": "Bader charges", "method": {"name": "r²SCAN, with Bader's analysis of the density", "program": "our DFT code", "known_error": "In our tests on over 100 crystals, our DFT code's and VASP's mean charges of an element differed by 0.01 e in the median, and by about 0.3 e at most, in perchlorates, where our DFT code's match a calculation with all the electrons."}, "notes": ["Sites are numbered by element in the order of the structure's list, and are given only where an element's atoms differ by 0.05 e or more.", "A Bader charge is not an oxidation state: in a salt it's usually smaller, and in an alloy it also counts how the atoms share the space.", "Our own script averages the atoms' charges, and gives any maximum of the density on a bond between two like atoms of a non-metal or metalloid to those atoms.", "The values leave out spin–orbit coupling.", "The remaining notes are on the crystal's structure and ground state.", "The gap in r²SCAN is typically 20 to 30% too narrow, by our tests."], "structure": {"cell": {"a": 6.957, "b": 7.034, "c": 8.919, "alpha": 69.5, "beta": 79.5, "gamma": 74.7}, "sites": [["K", "2i", 0.0803, 0.3628, 0.3107], ["Ta", "2i", 0.2603, 0.9725, 0.9946], ["Si", "2i", 0.485, 0.6975, 0.38], ["S", "2i", 0.0672, 0.7632, 0.9714], ["S", "2i", 0.2082, 0.8759, 0.2973], ["S", "2i", 0.2704, 0.1566, 0.6979], ["S", "2i", 0.4304, 0.2484, 0.0063], ["S", "2i", 0.4465, 0.6114, 0.6395]], "relaxed_in": "r²SCAN", "starting_structure": "a guess, made by putting other elements into another crystal's structure, and relaxing or resizing it with learned potentials"}, "values": {"mean_charges_e": {"K": 0.87, "Ta": 2.22, "Si": 2.69, "S": -1.16}, "charges_of_unlike_sites_e": {"S1": -0.96, "S2": -1.27, "S3": -1.25, "S4": -0.91, "S5": -1.39}, "mean_basin_volumes_Å3": {"K": 23.1, "Ta": 12.1, "Si": 5.6, "S": 31.0}}, "ground_state": {"method": "r²SCAN", "program": "our DFT code", "energy_above_hull_meV_per_atom": 0, "magnetic_order": "none"}, "run_times": {"this_property": ["Our DFT code, r²SCAN single point with Bader charges (16 atoms, 120 k-points): 22 s on 16 vCPUs (Intel Xeon)."]}}